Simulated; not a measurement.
{"property": "local vibrational modes of a defect", "host": "bixbyite Sc₂O₃", "formula": "Sc2O3", "defect": "an interstitial H", "symbol": "H_i", "charge": "-1", "space_group_of_the_host": "Ia-3", "series": ["Local modes of an interstitial atom in bixbyite Sc₂O₃", "Local modes of H_i in bixbyite Sc₂O₃, by charge", "Local modes of H_i(-1) across hosts"], "method": "Every value is calculated by DFT, and not measured, in the plane-wave PAW program VASP 6.6.1, and is in the meta-GGA r²SCAN unless it's under another method's name. The cell has 160 sites, on the lattice of r²SCAN in our DFT code, with one mean-value k-point, a cutoff of 500 eV and the PAW files H_GW, O_GW_new and Sc_sv_GW. Its charge has a uniform background, and its forces no correction for that. Each run began with a rough one in PBEsol, from neutral atoms, whose mismatch in charge can set off a BRMIX warning there. The form and spin that it starts from were the lowest at this charge in HSE06, in a search of many sites, shapes and spins in our DFT code, on an earlier build, in which this charge is stable for some Fermi levels. That leaves out states whose carrier spreads into the host's bands. Such a search misses a lower form in about 4% of cases. r²SCAN relaxed that start, and moved the light atom (H#1) by ±0.02 Å along three axes. The other force constants began as the perfect supercell's in r²SCAN, with guessed springs for new bonds. Those that a local mode needs were then calculated, by further moves along it, until at least 95% of it lay along calculated moves. That analysis is by our own code. To compare methods, r²SCAN, the screened hybrid HSE06 and the GGAs PBEsol and RPBE were each set to relax the defect in a cell of 80 sites with one k-point, and to move it there along the highest of those modes, up to three (only the highest of a degenerate set), allowing for a small change in their shape. All keep that one lattice. Each method's own would change its values. There is no dispersion term, spin–orbit coupling, temperature or zero-point expansion of the lattice.", "lab_check": "For modes of H, r²SCAN passed a check against 43 measured lines, mostly stretches, in Si, Ge, III–V and II–VI compounds and oxides. Taking the anharmonic fundamental where one is given, it was 3.3% off on average and 12% at worst, and its changes between defects in one host were 15% off, with the right sign in all 61 that were over 3%. Ten of those stretches have only a harmonic value, which was 5% too high on average. With the same anharmonic shifts, HSE06 was about 4% off (mostly too high), PBEsol 6% (mostly too low) and RPBE 3%. Over both H and heavier atoms, 45 isotope shifts were 4.6% off. Most of the measured lines were read in abstracts, reviews and tables, and no mode in a gap of the host's bands was among them.", "known_error": "Most defects' modes in such crystals differ by under 3% between this cell and a smaller one. But among those for which the smaller was given up, as here, they differed by up to 15%, and no cell larger than this one was tried. Harder PAW files at 950 eV changed 115 defects' modes by 0.5% on average and 7% at most. Moving every atom changed three defects' by at most 0.2%. A mode near a band's edge can count as local in one cell and not in another, and one can be missed if it's weakly localised, above all in a gap, or if it lies mostly on a displaced neighbour. Under 1,000 cm⁻¹ HSE06's values, which come from its forces, are now and then rough. ", "definitions": "A local mode here lies outside the perfect crystal's phonon bands (over 1% above their top, or in a gap and 2.5% clear of them), and has at least 30% of its kinetic energy on the light atoms and their neighbours. The defect's other atoms may have modes of their own, which are given apart, and only where they were calculated and lie over 2% above the bands. The point group is that of the atoms within about 3 Å of the defect, to 0.05 Å. Modes that it makes degenerate are given as one, at their mean, since the cell's shape and its k-points can split them, and can lower the point group too. Wavenumbers are harmonic unless they're called anharmonic, and are for each element's commonest isotope. Whether a mode shows in infrared absorption or Raman scattering isn't calculated. A light atom's force constants and own wavenumbers are with every other atom held, along its three principal axes, and aren't lines of a spectrum. Its quartiles are those of the wavenumbers among which its kinetic energy along that axis is shared once all atoms move. Inside the host's bands these are rough, since they rest mostly on the perfect crystal's force constants, and are no sharp lines. A small v is a vacancy.", "notes": ["A smaller cell, of 80 sites, was tried first and given up. A light atom's bond came out 2.7% off the search's."], "structure_in_r²SCAN": {"shape": "One H lies between the sites, with 4 Sc at 2.10 to 2.24 Å and 6 O at 2.34 to 2.43 Å.", "point_group": "C3", "atoms_Å": {"H#1": "0.000 0.000 0.000", "Sc#2": "1.350 -1.285 0.976", "Sc#3": "0.975 1.351 -1.285", "Sc#4": "-1.286 0.975 1.351", "Sc#5": "-1.294 -1.293 -1.293", "O#6": "-0.528 2.274 -0.088", "O#7": "-0.088 -0.528 2.274", "O#8": "2.274 -0.087 -0.528", "O#9": "-0.097 -2.425 0.021", "O#10": "0.020 -0.096 -2.425", "O#11": "-2.426 0.021 -0.096"}, "largest_force_left_eV/Å": 0.007}, "electrons_in_r²SCAN": {"net_spin_μB": 0, "least_gap_within_one_spin_at_the_k_point_eV": 3.81, "energies_of_other_net_spins_above_it_unrelaxed_with_80_sites_and_one_k_point_eV": {"2 μB": 4.09}}, "top_of_the_host's_phonon_bands_in_r²SCAN": "703 cm⁻¹, from the force constants of a perfect cell of 160 sites. Those lack the long-range field of the longest longitudinal optical waves, which may lie higher, or in a gap. Without that field a gap among the optical bands can also close, and a mode in it then isn't listed.", "local_modes": [{"r²SCAN_wavenumber_cm⁻¹": 1249, "degeneracy": 2, "split_in_this_cell_into_cm⁻¹": [1250, 1248], "lies": "78% above the host's phonon bands", "shares_of_its_kinetic_energy": {"H#1": 0.97}, "isotopes_in_r²SCAN": [{"change": "D in place of H at H#1", "wavenumber_cm⁻¹": 900, "shift_cm⁻¹": -348.8, "ratio_of_H's_to_D's": 1.387}], "by_method_with_80_sites_and_one_k_point_cm⁻¹": {"r²SCAN": 1275, "HSE06": 1295, "PBEsol": 1211, "RPBE": 1245}, "methods'_range_as_%_of_their_mean": 6.6}, {"r²SCAN_wavenumber_cm⁻¹": 965, "degeneracy": 1, "lies": "37% above the host's phonon bands", "shares_of_its_kinetic_energy": {"H#1": 0.88}, "moves_for_a_longest_of_1": {"H#1": "0.58 0.58 0.58"}, "changes_of_bonds_with_those_moves": {"H#1–Sc#2": -0.29, "H#1–Sc#4": -0.28, "H#1–Sc#3": -0.29, "H#1–Sc#5": 0.99, "H#1–O#8": -0.44, "H#1–O#7": -0.44, "H#1–O#6": -0.44, "H#1–O#9": 0.62, "H#1–O#10": 0.62, "H#1–O#11": 0.63}, "direction_of_H#1's_move": "0° from a ⟨111⟩ direction", "isotopes_in_r²SCAN": [{"change": "D in place of H at H#1", "wavenumber_cm⁻¹": 736, "shift_cm⁻¹": -229.5, "ratio_of_H's_to_D's": 1.312}], "by_method_with_80_sites_and_one_k_point_cm⁻¹": {"r²SCAN": 934, "HSE06": 949, "PBEsol": 921, "RPBE": 932}, "methods'_range_as_%_of_their_mean": 3.0}], "light_atoms_in_r²SCAN": [{"atom": "H#1", "neighbours_Å": {"Sc#2": 2.103, "Sc#4": 2.104, "Sc#3": 2.104, "Sc#5": 2.24, "O#8": 2.336, "O#7": 2.336, "O#6": 2.336, "O#9": 2.427, "O#10": 2.427, "O#11": 2.428}, "principal_axes": [{"axis": "0.10 -0.75 0.65", "force_constant_eV/Å²": 5.64, "own_wavenumber_cm⁻¹": 1234, "quartiles_cm⁻¹": [1250, 1250, 1250]}, {"axis": "0.81 -0.32 -0.49", "force_constant_eV/Å²": 5.62, "own_wavenumber_cm⁻¹": 1231, "quartiles_cm⁻¹": [1250, 1250, 1250]}, {"axis": "0.58 0.58 0.58", "force_constant_eV/Å²": 3.13, "own_wavenumber_cm⁻¹": 920, "quartiles_cm⁻¹": [970, 970, 970]}], "harmonic_zero_point_energy_saved_by_D_meV": 61}], "bonds_by_method_with_80_sites_and_one_k_point_Å": {"mean from H#1 to Sc#2, Sc#4 and Sc#3": {"r²SCAN": 2.086, "HSE06": 2.085, "PBEsol": 2.099, "RPBE": 2.093}}, "host_crystal": {"primitive_cell_Å": ["4.9169 4.9169 4.9169", "4.9169 -4.9169 -4.9169", "-4.9169 4.9169 -4.9169"], "supercell_matrices": {"160 sites": [[1, 2, 1], [-2, -1, -1], [-1, 0, 1]], "80 sites": [[1, 0, 1], [0, 1, 1], [-1, -1, 0]]}}, "run_times": ["r²SCAN relaxation, force constants and local modes, in VASP, in the small cell (81 atoms): 2,181 s on 16 vCPUs (AMD EPYC).", "r²SCAN relaxation, force constants and local modes, in VASP, in the main cell (161 atoms): 9,113 s on 16 vCPUs (Intel Xeon).", "r²SCAN relaxation and displacements, in VASP, in the small cell (81 atoms): 1,233 s on 16 vCPUs (AMD EPYC).", "HSE06 relaxation and displacements, in VASP, in the small cell (81 atoms): 2,609 s on 32 vCPUs (AMD EPYC).", "PBEsol relaxation and displacements, in VASP, in the small cell (81 atoms): 698 s on 16 vCPUs (AMD EPYC).", "RPBE relaxation and displacements, in VASP, in the small cell (81 atoms): 585 s on 16 vCPUs (Intel Xeon).", "r²SCAN single point at another spin, in VASP, in the small cell (81 atoms): 306 s on 16 vCPUs (Intel Xeon)."]}